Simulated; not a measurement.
{"property": "nucleation of a metal on a surface: a small cluster, flat against heaped", "metal": "Ti", "atoms": 2, "substrate": "monolayer MoS₂", "series": ["Ti clusters on monolayer MoS₂, by the number of atoms", "Clusters of 2 atoms on monolayer MoS₂, by the metal", "Clusters of 2 Ti atoms, by the substrate"], "slab": "It's one free-standing layer. Its cell has 48 atoms.", "method": "Plane-wave PAW DFT, with a dipole correction, a 2×2 k-mesh and 0.03 eV of Gaussian smearing, from which the energies are extrapolated to none. r²SCAN+rVV10 (cutoff 450 eV) chose the structures. PBEsol (420 eV) and rev-vdW-DF2 (420 eV) relaxed those again wherever they give a value, with no wider search. Each of these has its own lattice constant. HSE06+D3(BJ) (420 eV) gives single points on r²SCAN+rVV10's structures. In the DFT code each final energy had a search for lower electronic states with collinear spins, which doesn't try every magnetic order. There is no spin–orbit, zero-point or thermal term, and no vibrations were calculated. The free atom is in each method's lowest state, which needn't be the real atom's.", "search": "The learned potentials PET-MAD-S v1.6.0 and PET-OMat-S v1.0.0 (with D3) and a third one relaxed 350 random, grown and altered starts, and any that split or came within 4.3 Å of its periodic image was dropped. r²SCAN+rVV10 at 450 eV on a 1×1 k-mesh shifted off Γ began to relax 16 of their low structures, and went on with 7, of which 4 had the full settings. A potential also chose some of the relaxations' steps, but every structure here ends on DFT's own forces (at most 0.06 eV/Å, or 0.08 in the other relaxed methods). In PBEsol and rev-vdW-DF2 the lone adatom is a lower one, at another site or spin than the one that is printed, from a separate search for its diffusion in the same cell. The clusters had no such search, so that is left out of the agreement on the binding's sign.", "definitions": "A cluster is heaped if an atom sits on top of others, or stands over 1.2 Å above one and clearly further from the slab, so an upright one counts. Any other is called flat, and can be tilted, puckered or even three-dimensional. Either may be a saddle. One under which a bond of the slab has parted counts apart, as reacted. Reactions, alloying and defects weren't searched for. But for their difference, the energies are of the lower of flat and heaped, and a positive binding is a gain.", "known_errors": "This method missed our own marks against measurements. In r²SCAN+rVV10, dimers' binding on metals had a median error of 47% (0.09 eV; always guessing the measured median gives 34%), too strong in 6 of 14, with the right sign in 10 of 11 changes over 0.1 eV. Lone atoms' binding, nearly all on metals, had a median error of 26% (0.53 eV; always guessing the measured median gives 15%), too strong in 21 of 26, with the right sign in 48 of 62 changes over 0.1 eV. Whether the flat cluster of six is the lower gave the observed wetting in 50 of 59 pairs, and wrongly said 'wets' in 9 and 'does not wet' in 0, while guessing that metals alone are wetted gets 50. No nitride, silica or passivated face was among these. A search of twice the effort from another seed, on 25 random pairs of this sort, ended over 0.1 eV lower for 8 of 129 structures and as much higher for 1 (by at most 1.2 eV, or 11% of that one's binding against free atoms). It found 6 forms that the first hadn't, and missed 3. With a denser mesh (and a metal one layer thicker) or a wider sheet, the binding per atom of 12 clusters of four against free atoms moved by at most 0.09 eV (2%). Heaped less flat moved by at most 0.11 eV (10% of its mean size), but for one case whose new search missed the lowest heap, by 2.0 eV.", "doubts": ["Some of these results are doubtful; see the notes after them."], "energies_eV": {"heaped less flat, for the whole cluster (positive if flat is lower)": {"r²SCAN+rVV10": 1.96, "PBEsol": 2.39, "rev-vdW-DF2": 1.96, "HSE06+D3(BJ)": 1.95}, "binding per atom, against lone adatoms": {"r²SCAN+rVV10": 0.46, "PBEsol": 0.59, "rev-vdW-DF2": 0.53, "HSE06+D3(BJ)": 0.44}, "binding of the last atom, against a lone adatom": {"r²SCAN+rVV10": 0.93, "PBEsol": 1.19, "rev-vdW-DF2": 1.05, "HSE06+D3(BJ)": 0.87}, "energy per atom over the bulk metal": {"r²SCAN+rVV10": 1.99, "PBEsol": 2.07, "rev-vdW-DF2": 2.02}, "binding per atom, against free atoms": {"r²SCAN+rVV10": 2.88, "PBEsol": 3.75, "rev-vdW-DF2": 3.36, "HSE06+D3(BJ)": 2.85}}, "agreement_on_the_sign": {"heaped less flat, for the whole cluster (positive if flat is lower)": "all 4 methods agree", "binding per atom, against lone adatoms": "all 2 methods agree"}, "reacted_over_the_lowest_intact_in_r²SCAN+rVV10_eV": -2.65, "structures_in_r²SCAN+rVV10": {"surface_cell_ang": [[12.69, 0.0], [6.34, 10.99]], "flat": {"shape": "a line", "raised_atoms": 0, "distances_between_neighbours_ang": [2.94], "each_atom's_nearest_in_the_slab_ang": ["S 2.26, S 2.33, S 2.44", "S 2.27, S 2.32, S 2.46"], "heights_over_the_clean_slab's_highest_atom_but_H_ang": [1.51, 1.47], "largest_move_of_a_slab_atom_but_H_ang": 0.35, "bader_charge_e": 2.11, "atoms'_Hirshfeld_moments_muB": [1.9, -0.9], "moment_of_the_cell_muB": 2.0, "highest_filled_and_lowest_empty_level_on_the_mesh_from_the_vacuum_eV": [-3.88, -3.51], "binding_within_the_cluster_lifted_off_and_frozen_eV": 1.2, "binding_of_that_frozen_cluster_to_the_slab_eV": 4.57, "distance_to_its_periodic_image_ang": 9.7, "atoms_from_its_middle_ang": ["Ti -0.72 -1.28 0.02", "Ti 0.72 1.28 -0.02"], "nearest_slab_atoms_ang": ["S 1.04 -0.61 -1.22", "S -0.75 2.33 -1.48", "S -2.35 -0.42 -1.40", "S -0.72 -3.23 -1.45", "S 2.43 2.27 -1.49", "Mo -0.71 -1.39 -3.02", "Mo 0.82 1.40 -3.09"]}, "heaped": {"shape": "a line", "raised_atoms": 1, "distances_between_neighbours_ang": [2.68], "each_atom's_nearest_in_the_slab_ang": ["S 4.14", "S 2.23, S 2.23, S 2.23"], "heights_over_the_clean_slab's_highest_atom_but_H_ang": [3.81, 1.13], "largest_move_of_a_slab_atom_but_H_ang": 0.2, "bader_charge_e": 1.23, "atoms'_Hirshfeld_moments_muB": [2.4, 0.0], "moment_of_the_cell_muB": 2.0, "highest_filled_and_lowest_empty_level_on_the_mesh_from_the_vacuum_eV": [-4.0, -3.39], "binding_within_the_cluster_lifted_off_and_frozen_eV": 1.34, "binding_of_that_frozen_cluster_to_the_slab_eV": 2.47, "distance_to_its_periodic_image_ang": 12.7, "atoms_from_its_middle_ang": ["Ti -0.01 0.06 1.34", "Ti 0.01 -0.06 -1.34"], "nearest_slab_atoms_ang": ["S 0.01 1.92 -2.36", "S -1.71 -1.06 -2.35", "S 1.74 -1.06 -2.35", "Mo 0.01 -1.88 -3.99", "Mo -1.56 0.84 -3.99", "Mo 1.58 0.84 -3.99"]}, "reacted": {"shape": "a line", "distances_between_neighbours_ang": [2.46], "each_atom's_nearest_in_the_slab_ang": ["S 2.22, S 2.32, S 2.34", "S 2.35, S 2.46, S 2.59, Mo 2.64"], "heights_over_the_clean_slab's_highest_atom_but_H_ang": [1.19, 0.42], "slab_bonds_parted": {"Mo–S": 3}, "largest_move_of_a_slab_atom_but_H_ang": 2.58, "bader_charge_e": 2.59, "atoms'_Hirshfeld_moments_muB": [-0.1, 0.2], "moment_of_the_cell_muB": 0.0, "highest_filled_and_lowest_empty_level_on_the_mesh_from_the_vacuum_eV": [-5.04, -4.38], "distance_to_its_periodic_image_ang": 10.5, "atoms_from_its_middle_ang": ["Ti -1.12 0.32 0.39", "Ti 1.12 -0.32 -0.39"], "nearest_slab_atoms_ang": ["S 0.26 -0.74 1.76", "S -2.88 -0.59 -0.83", "S -1.26 2.30 -0.85", "S 3.52 -0.58 -0.90", "S 1.93 2.11 -0.78", "Mo 2.00 -1.49 -2.58", "Mo 0.34 1.30 -2.42", "S 1.90 -3.22 -0.91", "Mo -1.19 -1.42 -2.35"]}}, "states_in_HSE06+D3(BJ)": {"flat": {"moment_of_the_cell_muB": 2.0, "highest_filled_and_lowest_empty_level_on_the_mesh_from_the_vacuum_eV": [-3.96, -3.2]}, "heaped": {"moment_of_the_cell_muB": 2.0, "highest_filled_and_lowest_empty_level_on_the_mesh_from_the_vacuum_eV": [-4.07, -3.09]}, "clean slab": {"band_edges_from_the_vacuum_on_a_3x3_mesh_through_Gamma_eV": [-6.38, -4.23]}, "D3's_part_of_heaped_less_flat_which_can_jump_with_coordination_eV": 0.29}, "lone_adatom": {"binding_against_the_free_atom_eV": {"r²SCAN+rVV10": 2.42, "PBEsol": 3.16, "rev-vdW-DF2": 2.83, "HSE06+D3(BJ)": 2.41}, "in_r²SCAN+rVV10": {"each_atom's_nearest_in_the_slab_ang": ["S 2.33, S 2.33, S 2.34"], "heights_over_the_clean_slab's_highest_atom_but_H_ang": [1.42], "largest_move_of_a_slab_atom_but_H_ang": 0.12, "bader_charge_e": 1.23, "atoms'_Hirshfeld_moments_muB": [2.0], "moment_of_the_cell_muB": 4.0, "highest_filled_and_lowest_empty_level_on_the_mesh_from_the_vacuum_eV": [-3.83, -3.54]}}, "free_atom's_unpaired_electrons": {"r²SCAN+rVV10": 4.0, "PBEsol": 4.0, "rev-vdW-DF2": 3.5, "HSE06+D3(BJ)": 2.0}, "bulk_metal_cohesive_energy_eV": {"r²SCAN+rVV10": 4.87, "PBEsol": 5.82, "rev-vdW-DF2": 5.38}, "clean_slab_in_r²SCAN+rVV10": {"band_edges_from_the_vacuum_on_a_3x3_mesh_through_Gamma_eV": [-6.16, -4.39]}, "notes_on_the_results": {"doubts": ["The lone adatom is only metastable. A separate search found one that stretches or opens a bond of the surface, and is more strongly bound by 0.70 eV in PBEsol (18% of its binding), 0.73 eV in rev-vdW-DF2 (20% of its binding) and 0.65 eV in r²SCAN+rVV10 (21% of its binding).", "With 2 Ti a reacted structure lies lower in r²SCAN+rVV10, so the intact ones that the energies use are only metastable."]}, "run_times": ["relaxations with a learned potential, and not DFT, 6 runs (49 to 50 atoms): 1 to 11 s each on one shared H100.", "search for a cluster's structures on the learned potential PET-MAD-S v1.6.0, 2 runs (49 to 50 atoms): 46 to 111 s each on 8 vCPUs (Intel Xeon).", "search for a cluster's structures on the learned potential PET-OMat-S v1.0.0, 2 runs (49 to 50 atoms): 48 to 196 s each on 8 vCPUs (AMD EPYC, Intel Xeon).", "r²SCAN+rVV10 points of a first look at a cluster, in the DFT code, 5 runs (49 to 50 atoms): 59 to 195 s each on 8 vCPUs (AMD EPYC, Intel Xeon).", "r²SCAN+rVV10 points of a first look at a cluster (first steps chosen on PET-MAD-S v1.6.0, corrected to them), in the DFT code, 7 runs (49 to 50 atoms): 96 to 186 s each on 8 vCPUs (AMD EPYC).", "r²SCAN+rVV10 points of a first look at a cluster (first steps chosen on PET-OMat-S v1.0.0, corrected to them), in the DFT code, 10 runs (49 to 50 atoms): 85 to 447 s each on 8 vCPUs (AMD EPYC, Intel Xeon).", "r²SCAN+rVV10 points that relax a cluster (first steps chosen on PET-MAD-S v1.6.0, corrected to them), in the DFT code, 4 runs (49 to 50 atoms): 56 to 1,236 s each on 8 vCPUs (AMD EPYC, Intel Xeon).", "r²SCAN+rVV10 points that relax a cluster (first steps chosen on PET-OMat-S v1.0.0, corrected to them), in the DFT code, 4 runs (49 to 50 atoms): 61 to 416 s each on 8 vCPUs (AMD EPYC, Intel Xeon).", "r²SCAN+rVV10 points that relax a cluster, in the DFT code, 2 runs (49 to 50 atoms): 195 to 631 s each on 8 vCPUs (AMD EPYC).", "r²SCAN+rVV10 points that relax a cluster, with the search for lower states (first steps chosen on PET-OMat-S v1.0.0, corrected to them), in the DFT code (50 atoms): 264 s on 16 vCPUs (AMD EPYC).", "r²SCAN+rVV10 points that relax a cluster, with the search for lower states (first steps chosen on PET-MAD-S v1.6.0, corrected to them), in the DFT code, 2 runs (50 atoms): 295 to 621 s each on 16 vCPUs (AMD EPYC).", "r²SCAN+rVV10 points that relax a cluster, with the search for lower states, in the DFT code, 2 runs (49 to 50 atoms): 201 to 355 s each on 16 vCPUs (AMD EPYC).", "PBEsol points that relax a cluster, with the search for lower states (first steps chosen on PET-OMat-S v1.0.0, corrected to them), in the DFT code (50 atoms): 237 s on 16 vCPUs (AMD EPYC).", "rev-vdW-DF2 points that relax a cluster, with the search for lower states (first steps chosen on PET-OMat-S v1.0.0, corrected to them), in the DFT code (50 atoms): 440 s on 16 vCPUs (Intel Xeon).", "HSE06+D3(BJ) single point of a cluster on its slab, with the search for lower states, in the DFT code, 2 runs (50 atoms): 1,471 to 2,940 s each on 32 vCPUs (AMD EPYC 9755, Intel Xeon).", "r²SCAN+rVV10 single points of a cluster lifted off its slab, with the search for lower states, in the DFT code, 2 runs (2 atoms): 362 to 721 s each on 8 vCPUs (AMD EPYC 9755, Intel Xeon).", "PBEsol points that relax a cluster, with the search for lower states (first steps chosen on PET-MAD-S v1.6.0, corrected to them), in the DFT code (50 atoms): 524 s on 16 vCPUs (Intel Xeon 6975P-C).", "rev-vdW-DF2 points that relax a cluster, with the search for lower states (first steps chosen on PET-MAD-S v1.6.0, corrected to them), in the DFT code (50 atoms): 483 s on 16 vCPUs (AMD EPYC).", "r²SCAN+rVV10 scan of a sheet's lattice constant in the DFT code (3 atoms): 13 s on 8 vCPUs (AMD EPYC).", "r²SCAN+rVV10 relaxation of a clean slab (48 atoms): 125 s on 16 vCPUs (AMD EPYC).", "test of whether clusters break a slab's bonds, on the learned potential PET-MAD-S v1.6.0 (52 atoms): 75 s on 4 vCPUs (AMD EPYC).", "test of whether clusters break a slab's bonds, on the learned potential PET-OMat-S v1.0.0 (52 atoms): 68 s on 4 vCPUs (AMD EPYC).", "drawing of a cluster's random starts, 14 runs (49 to 54 atoms): 1 to 3 s each on 4 vCPUs (AMD EPYC, Intel Xeon).", "PBEsol scan of a sheet's lattice constant in the DFT code (3 atoms): 12 s on 8 vCPUs (AMD EPYC).", "PBEsol relaxation of a clean slab, 2 runs (48 atoms): 7 to 36 s each on 16 vCPUs (AMD EPYC).", "PBEsol points that relax a cluster, with the search for lower states, in the DFT code (49 atoms): 83 s on 16 vCPUs (AMD EPYC).", "rev-vdW-DF2 scan of a sheet's lattice constant in the DFT code (3 atoms): 16 s on 8 vCPUs (AMD EPYC).", "rev-vdW-DF2 relaxation of a clean slab, 2 runs (48 atoms): 13 to 48 s each on 16 vCPUs (AMD EPYC).", "rev-vdW-DF2 points that relax a cluster, with the search for lower states, in the DFT code (49 atoms): 180 s on 16 vCPUs (Intel Xeon).", "HSE06+D3(BJ) single point of a cluster on its slab, with the search for lower states, in the DFT code (49 atoms): 38 s on one H200.", "r²SCAN+rVV10 single point of a clean slab, with the search for lower states, in the DFT code (48 atoms): 108 s on 16 vCPUs (AMD EPYC).", "r²SCAN+rVV10 states of a free atom in the DFT code (1 atoms): 146 s on 8 vCPUs (AMD EPYC).", "r²SCAN+rVV10 relaxation of a bulk metal in the DFT code (2 atoms): 12 s on 8 vCPUs (AMD EPYC).", "r²SCAN+rVV10 single point of a clean slab, for its band edges, in the DFT code (48 atoms): 11 s on one H200.", "PBEsol single point of a clean slab, with the search for lower states, in the DFT code (48 atoms): 35 s on 16 vCPUs (AMD EPYC).", "PBEsol states of a free atom in the DFT code (1 atoms): 24 s on 8 vCPUs (AMD EPYC).", "PBEsol relaxation of a bulk metal in the DFT code (2 atoms): 9 s on 8 vCPUs (AMD EPYC).", "rev-vdW-DF2 single point of a clean slab, with the search for lower states, in the DFT code (48 atoms): 43 s on 16 vCPUs (AMD EPYC).", "rev-vdW-DF2 states of a free atom in the DFT code (1 atoms): 72 s on 8 vCPUs (AMD EPYC).", "rev-vdW-DF2 relaxation of a bulk metal in the DFT code (2 atoms): 9 s on 8 vCPUs (AMD EPYC).", "HSE06+D3(BJ) single point of a clean slab, with the search for lower states, in the DFT code (48 atoms): 298 s on 32 vCPUs (AMD EPYC).", "HSE06+D3(BJ) states of a free atom in the DFT code (1 atoms): 34 s on 8 vCPUs (AMD EPYC).", "HSE06+D3(BJ) single point of a clean slab, for its band edges, in the DFT code (48 atoms): 9 s on one H200."]}